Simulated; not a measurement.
{"property": "local vibrational modes of a defect", "host": "β-Ga₂O₃", "formula": "Ga2O3", "defect": "Be on a site of Ga paired with Cl on a site of O", "symbol": "Be_Ga–Cl_O", "charge": "0", "space_group_of_the_host": "C2/m", "series": ["Local modes of Be on a site of Ga paired with another defect, in β-Ga₂O₃", "Local modes of Be_Ga–Cl_O in β-Ga₂O₃, by charge", "Local modes of Be_Ga–Cl_O(0) across hosts"], "method": "Every value is calculated by DFT, and not measured, in the plane-wave PAW program VASP 6.6.1, and is in the meta-GGA r²SCAN unless it's under another method's name. The cell has 80 sites, on the lattice of r²SCAN in our DFT code, with one mean-value k-point, a cutoff of 500 eV and the PAW files Be, Cl_GW, Ga_d_GW and O_GW_new. Each run began with a rough one in PBEsol. The form and spin that it starts from were the lowest at this charge in HSE06, in a search of many sites, shapes and spins in our DFT code, on an earlier build, in which this charge is stable for some Fermi levels. That leaves out states whose carrier spreads into the host's bands. Such a search misses a lower form in about 4% of cases. r²SCAN relaxed that start, and moved the light atom (Be#1) by ±0.02 Å along three axes. The other force constants began as the perfect supercell's in r²SCAN, with guessed springs for new bonds. Those that a local mode needs were then calculated, by further moves along it, until at least 95% of it lay along calculated moves. That analysis is by our own code. To compare methods, the screened hybrid HSE06 and the GGAs PBEsol and RPBE were each set to relax the defect in that cell, and to move it there along the highest of those modes, up to three (only the highest of a degenerate set), allowing for a small change in their shape. All keep that one lattice. Each method's own would change its values. There is no dispersion term, spin–orbit coupling, temperature or zero-point expansion of the lattice.", "lab_check": "For modes of heavier atoms, r²SCAN passed a check against 45 measured lines in semiconductors, with none in an oxide. It found no mode for one. Its harmonic values of the rest were 2.0% off on average and 9% at worst, and its changes between defects in one host were 8% off, with the right sign in 269 of the 270 that were over 3%. HSE06 was about 2% off, and PBEsol and RPBE 3 to 4% too low. Over both H and heavier atoms, 45 isotope shifts were 4.6% off. Most of the measured lines were read in abstracts, reviews and tables, and no mode in a gap of the host's bands was among them.", "known_error": "In 95 defects in oxides, nitrides and other crystals with wide gaps, a cell of about twice this size changed local modes by 0.5% on average and 2.6% at most, but for one that relaxed otherwise. A 2×2×2 k-mesh changed those of about 120 defects by 0.2% on average and 3% at most. Harder PAW files at 950 eV changed 115 defects' modes by 0.5% on average and 7% at most. Moving every atom changed three defects' by at most 0.2%. A mode near a band's edge can count as local in one cell and not in another, and one can be missed if it's weakly localised, above all in a gap, or if it lies mostly on a displaced neighbour. Under 1,000 cm⁻¹ HSE06's values, which come from its forces, are now and then rough. ", "definitions": "A local mode here lies outside the perfect crystal's phonon bands (over 1% above their top, or in a gap and 2.5% clear of them), and has at least 30% of its kinetic energy on the light atoms and their neighbours. The defect's other atoms may have modes of their own, which are given apart, and only where they were calculated and lie over 2% above the bands. The point group is that of the atoms within about 3 Å of the defect, to 0.05 Å. Modes that it makes degenerate are given as one, at their mean, since the cell's shape and its k-points can split them, and can lower the point group too. Wavenumbers are harmonic unless they're called anharmonic, and are for each element's commonest isotope. Whether a mode shows in infrared absorption or Raman scattering isn't calculated. A light atom's force constants and own wavenumbers are with every other atom held, along its three principal axes, and aren't lines of a spectrum. Its quartiles are those of the wavenumbers among which its kinetic energy along that axis is shared once all atoms move. Inside the host's bands these are rough, since they rest mostly on the perfect crystal's force constants, and are no sharp lines. A small v is a vacancy.", "structure_in_r²SCAN": {"shape": "One Be lies 0.53 Å from a 4-fold site of Ga, with 3 O at 1.59 to 1.63 Å and 1 Cl at 2.22 Å. One Cl lies 0.36 Å from a 3-fold site of O, with 1 Be at 2.22 Å, 2 Ga at 2.35 Å and 8 O at 2.86 to 2.92 Å. Those two atoms are 2.22 Å apart.", "point_group": "Cs", "atoms_Å": {"Be#1": "0.000 0.000 0.000", "O#2": "0.796 -1.372 -0.130", "O#3": "0.794 1.373 -0.129", "O#4": "-1.402 0.001 0.833", "Cl#5": "-0.881 -0.005 -2.037", "O#6": "-2.042 0.003 3.371"}, "largest_force_left_eV/Å": 0.01}, "electrons_in_r²SCAN": {"net_spin_μB": 0, "least_gap_within_one_spin_at_the_k_point_eV": 3.98, "energies_of_other_net_spins_above_it_unrelaxed_eV": {"2 μB": 3.98}}, "top_of_the_host's_phonon_bands_in_r²SCAN": "809 cm⁻¹, from the force constants of a perfect cell of 170 sites. Those lack the long-range field of the longest longitudinal optical waves, which may lie higher, or in a gap. Without that field a gap among the optical bands can also close, and a mode in it then isn't listed.", "local_modes": [{"r²SCAN_wavenumber_cm⁻¹": 866, "degeneracy": 1, "lies": "7% above the host's phonon bands", "shares_of_its_kinetic_energy": {"Be#1": 0.65, "O#3": 0.13, "O#2": 0.13}, "moves_for_a_longest_of_1": {"Be#1": "-0.02 -1.00 0.01", "O#2": "-0.07 0.32 0.03", "O#3": "0.08 0.32 -0.03", "O#4": "0.01 0.08 0.00"}, "changes_of_bonds_with_those_moves": {"Be#1–O#2": -1.17, "Be#1–O#3": 1.2}, "by_method_cm⁻¹": {"r²SCAN": 866, "HSE06": 872, "PBEsol": 863, "RPBE": 884, "r²SCAN with harder PAW files at 950 eV": 862}, "methods'_range_as_%_of_their_mean": 2.4}, {"r²SCAN_wavenumber_cm⁻¹": 821, "degeneracy": 1, "lies": "2% above the host's phonon bands, but so near them that the longest longitudinal optical waves, which the cell lacks, may reach it", "shares_of_its_kinetic_energy": {"Be#1": 0.38, "O#6": 0.09, "O#4": 0.08, "O#2": 0.06, "O#3": 0.05}, "moves_for_a_longest_of_1": {"Be#1": "0.94 -0.08 -0.32", "O#2": "-0.25 0.16 0.01", "O#3": "-0.24 -0.11 0.00", "O#4": "-0.29 0.00 0.19", "O#6": "-0.02 0.00 -0.36"}, "changes_of_bonds_with_those_moves": {"Be#1–O#2": -0.83, "Be#1–O#3": -0.65, "Be#1–O#4": 1.32}, "by_method_cm⁻¹": {"r²SCAN": 821, "HSE06": 827, "PBEsol": 810, "RPBE": 833, "r²SCAN with harder PAW files at 950 eV": 819}, "methods'_range_as_%_of_their_mean": 2.7}], "light_atoms_in_r²SCAN": [{"atom": "Be#1", "neighbours_Å": {"O#2": 1.591, "O#3": 1.591, "O#4": 1.631, "Cl#5": 2.219}, "principal_axes": [{"axis": "0.00 -1.00 0.00", "force_constant_eV/Å²": 19.2, "own_wavenumber_cm⁻¹": 761, "quartiles_cm⁻¹": [550, 870, 870]}, {"axis": "0.95 0.00 -0.31", "force_constant_eV/Å²": 15.9, "own_wavenumber_cm⁻¹": 693, "quartiles_cm⁻¹": [470, 750, 820]}, {"axis": "0.31 0.00 0.95", "force_constant_eV/Å²": 6.94, "own_wavenumber_cm⁻¹": 458, "quartiles_cm⁻¹": [380, 440, 500]}]}], "bonds_by_method_Å": {"mean from Be#1 to O#2, O#3 and O#4": {"r²SCAN": 1.604, "HSE06": 1.606, "PBEsol": 1.609, "RPBE": 1.601, "r²SCAN with harder PAW files at 950 eV": 1.606}}, "host_crystal": {"primitive_cell_Å": ["0.0000 3.0398 0.0000", "-1.3888 0.0000 5.6410", "6.1283 -1.5199 0.0022"], "supercell_matrices": {"80 sites": [[-1, 1, -1], [2, 0, -1], [-3, -1, -1]]}}, "run_times": ["r²SCAN relaxation, force constants and local modes, in VASP, in the small cell (80 atoms): 2,151 s on 16 vCPUs (Intel Xeon).", "HSE06 relaxation and displacements, in VASP, in the small cell (80 atoms): 3,284 s on 32 vCPUs (Intel Xeon).", "PBEsol relaxation and displacements, in VASP, in the small cell (80 atoms): 420 s on 16 vCPUs (AMD EPYC).", "RPBE relaxation and displacements, in VASP, in the small cell (80 atoms): 673 s on 16 vCPUs (AMD EPYC).", "r²SCAN relaxation and displacements, in VASP, in the small cell, with harder PAW files at 950 eV (80 atoms): 3,485 s on 16 vCPUs (AMD EPYC).", "r²SCAN single point at another spin, in VASP, in the small cell (80 atoms): 234 s on 16 vCPUs (AMD EPYC)."]}